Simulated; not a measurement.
{"material": "amorphous Al₆₆Si₃₄ oxide", "family": "silicate, aluminate and oxynitride glasses", "design": {"Al": 66, "Mg": 0, "Sr": 0, "La": 0, "Y": 0, "Sc": 0, "Ta": 0, "Ti": 0, "nitrogen": 0}, "nominal_atomic_percent": {"Al": 24.72, "Si": 12.73, "O": 62.55}, "method": "One small cell of this glass, which a learned potential quenched from the melt. r²SCAN in the DFT code relaxed the atoms without spin, in a cell whose volume the potential had set, and HSE06 was run on the result. A gap lies between a cell's highest filled and lowest empty levels at Γ, so tail and defect states count. The formation energy is from the elements' crystals and O₂ and N₂ molecules, with no correction. The quench is many orders of magnitude faster than any real melt's, and the glass has no hydrogen or pores, so a deposited film may be denser or lighter. This composition may crystallise or unmix when it is really melted.", "check_against_measurements": "None of these values has been checked against measurements.", "atoms_in_the_cell": {"Al": 20, "O": 50, "Si": 10}, "shows_crystalline_order": false, "formation_energy_ev_per_atom": -3.039, "r2scan_gap_ev": 4.432, "hse06_gap_ev": 5.518, "relaxation": {"converged": true, "steps": 6, "energy_change_ev": -0.079, "largest_force_left_ev_per_angstrom": 0.055}, "structure_from_the_learned_potential": {"cubic_cell_side_angstrom": 10.026, "positions_angstrom": {"Al": [[3.568, 6.88, 2.7], [9.152, 4.333, 7.842], [0.9, 9.574, 5.381], [9.981, 1.775, 7.482], [0.421, 7.484, 2.736], [2.502, 1.466, 0.109], [4.63, 4.155, 3.367], [0.146, 3.109, 1.701], [1.87, 4.731, 8.361], [1.163, 5.294, 3.827], [6.351, 0.797, 4.803], [6.382, 7.79, 4.138], [9.227, 2.128, 4.435], [2.064, 7.074, 9.955], [9.129, 6.566, 0.06], [8.581, 5.457, 4.91], [2.703, 4.065, 1.303], [4.133, 8.871, 0.324], [3.453, 1.62, 4.203], [5.78, 5.628, 6.112]], "O": [[9.249, 5.041, 9.374], [2.098, 0.476, 4.111], [6.235, 1.886, 1.321], [1.846, 4.682, 5.253], [3.272, 2.466, 5.716], [6.437, 9.093, 5.441], [9.067, 3.802, 4.762], [1.239, 6.479, 8.052], [9.144, 7.732, 8.57], [1.153, 4.396, 2.35], [7.109, 9.175, 7.947], [7.264, 8.563, 2.857], [3.304, 4.529, 7.422], [4.246, 0.597, 0.15], [3.847, 2.937, 0.322], [2.929, 8.466, 9.004], [1.864, 0.317, 1.364], [5.947, 2.321, 8.778], [9.972, 1.132, 5.747], [8.373, 2.755, 7.663], [4.508, 4.752, 5.105], [6.285, 3.779, 3.151], [1.386, 2.784, 0.517], [4.925, 0.834, 3.926], [4.608, 9.611, 7.459], [3.389, 2.936, 3.01], [0.509, 7.247, 0.935], [4.797, 7.375, 3.727], [7.008, 6.244, 4.908], [10.008, 8.167, 6.053], [8.464, 3.18, 1.731], [6.511, 1.71, 6.245], [9.633, 6.244, 3.75], [7.635, 1.577, 3.712], [2.22, 9.301, 6.445], [2.356, 5.297, 9.971], [3.174, 7.72, 1.224], [0.3, 9.136, 3.359], [6.514, 4.338, 7.044], [2.291, 0.939, 8.451], [8.155, 9.297, 0.39], [7.752, 6.806, 1.008], [9.143, 5.758, 6.672], [0.703, 3.45, 7.764], [1.95, 6.838, 3.385], [9.485, 0.383, 8.406], [0.214, 1.752, 2.956], [5.539, 7.143, 6.955], [3.881, 5.218, 2.187], [5.719, 8.395, 0.604]], "Si": [[9.98, 7.103, 7.23], [3.171, 4.045, 5.906], [5.165, 1.983, 0.128], [2.986, 9.639, 7.779], [7.158, 8.281, 1.272], [7.144, 2.635, 2.442], [6.714, 2.767, 7.406], [1.155, 0.405, 2.78], [8.447, 9.285, 8.818], [5.879, 8.714, 6.988]]}}, "structure_relaxed_by_dft": {"cubic_cell_side_angstrom": 10.026, "positions_angstrom": {"Al": [[3.576, 6.881, 2.719], [9.102, 4.356, 7.83], [0.907, 9.593, 5.425], [9.928, 1.807, 7.473], [0.394, 7.467, 2.678], [2.539, 1.459, 0.146], [4.609, 4.122, 3.376], [0.155, 3.108, 1.704], [1.863, 4.73, 8.354], [1.178, 5.316, 3.818], [6.322, 0.807, 4.781], [6.355, 7.808, 4.143], [9.208, 2.131, 4.424], [2.131, 7.069, 9.952], [9.168, 6.572, 0.047], [8.563, 5.454, 4.894], [2.71, 4.049, 1.324], [4.22, 8.828, 0.309], [3.424, 1.589, 4.205], [5.76, 5.64, 6.111]], "O": [[9.202, 5.042, 9.371], [2.058, 0.405, 4.126], [6.267, 1.878, 1.302], [1.86, 4.69, 5.233], [3.226, 2.432, 5.715], [6.435, 9.112, 5.439], [9.031, 3.791, 4.798], [1.238, 6.486, 8.038], [9.137, 7.748, 8.566], [1.145, 4.407, 2.342], [7.105, 9.214, 7.942], [7.176, 8.641, 2.859], [3.295, 4.491, 7.428], [4.299, 0.557, 0.183], [3.856, 2.897, 0.344], [3.001, 8.445, 8.992], [1.891, 0.323, 1.391], [5.917, 2.31, 8.753], [9.95, 1.144, 5.75], [8.339, 2.759, 7.667], [4.512, 4.706, 5.124], [6.264, 3.76, 3.145], [1.4, 2.777, 0.526], [4.891, 0.802, 3.918], [4.617, 9.646, 7.421], [3.362, 2.909, 3.018], [0.573, 7.238, 0.88], [4.765, 7.373, 3.796], [6.992, 6.248, 4.898], [9.99, 8.184, 6.045], [8.475, 3.206, 1.758], [6.451, 1.783, 6.193], [9.627, 6.231, 3.736], [7.628, 1.569, 3.701], [2.2, 9.302, 6.506], [2.369, 5.283, 9.962], [3.237, 7.709, 1.221], [0.218, 9.126, 3.248], [6.527, 4.37, 7.062], [2.357, 0.944, 8.489], [8.163, 9.334, 0.385], [7.926, 6.864, 1.161], [9.151, 5.773, 6.658], [0.663, 3.47, 7.754], [1.932, 6.866, 3.356], [9.497, 0.395, 8.396], [0.237, 1.763, 2.968], [5.546, 7.16, 6.965], [3.849, 5.207, 2.23], [5.796, 8.276, 0.54]], "Si": [[9.984, 7.117, 7.222], [3.159, 4.015, 5.909], [5.179, 1.962, 0.125], [3.017, 9.648, 7.801], [7.203, 8.299, 1.285], [7.145, 2.636, 2.436], [6.684, 2.783, 7.394], [1.13, 0.377, 2.774], [8.449, 9.305, 8.818], [5.883, 8.731, 6.981]]}}, "run_times": ["a learned potential's quench at 7 K/ps in LAMMPS, 4 melts to a run, 4 runs (398 to 403 atoms): 3,167 to 3,289 s each on 4 vCPUs (Intel Xeon).", "a learned potential's quench of 6 small cells in LAMMPS (80 atoms): 170 s on 4 vCPUs (Intel Xeon).", "r²SCAN relaxation, 6 runs (80 to 83 atoms): 14 to 35 s each on 16 vCPUs (AMD EPYC).", "r²SCAN single point, 6 runs (80 to 83 atoms): 6 to 9 s each on 16 vCPUs (AMD EPYC, Intel Xeon).", "HSE06 single point, 6 runs (80 to 83 atoms): 12 to 26 s each on 16 vCPUs (AMD EPYC)."]}